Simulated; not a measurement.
{"material": "P3₁21 BaZnO₂(01-12) on P-43m Cu₃TaTe₄(100)", "family": "junctions of semiconductors and insulators", "design": {"substrate": "Cu3TaTe4", "film": "BaZnO2", "fit": 1}, "method": "One abrupt interface between two stoichiometric slabs in vacuum, at 0 K, with the film strained to the substrate. Indices are on the axes of each space group's standard setting. Each crystal was relaxed beforehand in r²SCAN+rVV10 in VASP. The learned potential PET-MAD ranked its faces and endings, and with D3 chose the arrangement, and but for magnetic metals and some other magnets set the film's thinning and inner displacements and each slab's far face, which DFT holds as they are. r²SCAN+rVV10 in our DFT code (PAW, 480 eV, dipole correction) relaxed up to 6 Å on each side of the interface, and the same atoms of each slab alone, for up to three pairs of endings. The values are those of the pair with the highest work of separation less the cost of its two cuts, which is the potential's less what the bare slabs gain in DFT. Band edges are those of the unstrained bulk crystals in HSE06, plus any spin–orbit shift from r²SCAN in VASP, lined up by the atoms' potentials in each slab's middle, and followed to the interface along any field there.", "check_against_measurements": {"summary": "The valence offsets were compared with published measurements on 103 pairs, whatever face was measured, and the conduction offsets on 40, many of them derived from measured gaps. They were 0.91 and 0.93 eV off (root mean square). Half of the valence offsets were within 0.38 eV, but 19 missed by over 1 eV, and the worst by 3.9 eV. Sorted afterwards, those with a face that is said to be made neutral by a partly filled plane, or with a warning of a field, did no better than predicting no change, and those with a gap of over 6 eV were about 1.2 eV off. The work and the dipole are unchecked. About a fifth of the library was added after this comparison: most of its magnets, ordered alloys and semimetals, every crystal of over 24 atoms, and those with Pr, Nd or a noble gas.", "properties": {"valence offset": {"bar": "missed, with a mean error in a change of 0.92 eV, against a bar of 0.35 and 1.76 for predicting no change", "least_change_taken_as_resolved": "0.95 eV"}, "conduction offset": {"bar": "missed, with a mean error in a change of 0.70 eV, against a bar of 0.35 and 1.42 for predicting no change", "least_change_taken_as_resolved": "0.95 eV"}}}, "warnings": ["Nothing tests how far the two crystals would react in time, or whether this interface could be grown. Other faces, endings or oxygen contents can give very different values."], "caution": "Some of these results are doubtful; see the notes after them.", "substrate": {"formula": "Cu3TaTe4", "space_group": "P-43m", "lattice_lengths_A": [5.907, 5.907, 5.907], "face": "(100)", "cells_in_the_ending": 2, "outer_planes_before_relaxing": "Cu, Te₄ at 1.4 Å, Cu₄Ta₂ at 3.0 Å", "on_the_relaxed_bare_face": "each element's outermost atom lies at a depth of 0.0 Å for Cu, 1.0 Å for Te and 2.6 Å for Ta", "hse06_gap_eV": 1.63, "r2scan_rvv10_gap_without_spin_orbit_coupling_eV": 1.26, "spin_orbit_coupling_included": true, "bare_ionisation_energy_eV": 4.78, "bare_electron_affinity_eV": 3.14}, "film": {"formula": "BaZnO2", "space_group": "P3_121", "lattice_lengths_A": [5.863, 5.863, 6.701], "face": "(01-12)", "cells_in_the_ending": 1, "outer_planes_before_relaxing": "O, O at 0.3 Å, Ba₃Zn₂O at 1.2 Å, ZnO at 1.5 Å (the cut goes through a plane of O₂, and leaves it partly filled, with O)", "on_the_relaxed_bare_face": "each element's outermost atom lies at a depth of 0.0 Å for O, 0.8 Å for Ba and 1.1 Å for Zn", "note": "The lattice lengths are the unstrained crystal's, and the bare levels the strained film's.", "hse06_gap_eV": 3.98, "r2scan_rvv10_gap_without_spin_orbit_coupling_eV": 2.82, "spin_orbit_coupling_included": true, "bare_ionisation_energy_eV": 6.06, "bare_electron_affinity_eV": 2.08}, "fit": "1 cell of BaZnO₂(01-12) on 2 of Cu₃TaTe₄(100), with [2-1-10] along [001], in 69.8 Å² and 148 atoms; the film is strained by +0.8% and −2.9% in the plane and +1.0% along its normal", "values": {"valence_offset_eV": -1.17, "conduction_offset_eV": 1.18, "work_of_separation_J_per_m2": 0.92, "shortest_distance_across_A": 1.9, "interface_dipole_eV": 0.12, "alignment": "straddling (type I), with the lower conduction edge in Cu₃TaTe₄ and the higher valence edge in Cu₃TaTe₄"}, "standard_errors": {}, "definitions": {"valence_offset_eV": "The film's valence edge less the substrate's.", "conduction_offset_eV": "The film's conduction edge less the substrate's.", "work_of_separation_J_per_m2": "The energy to part the interface into two relaxed slabs, with the film still strained.", "shortest_distance_across_A": "The shortest distance between an atom of the substrate and one of the film.", "interface_dipole_eV": "How far joining raises the film's levels against the substrate's, from where a common vacuum level puts them."}, "search": ["the learned potential PET-MAD, with D3's dispersion, relaxed 32 placings, and has a work of separation of 0.99 J/m² for this one", "Cu₃TaTe₄(100) is made neutral by a partly filled outer plane, and ends, before relaxing and in 2 cells of its face, in Cu, Te₄ at 1.4 Å, Cu₄Ta₂ at 3.0 Å", "BaZnO₂ ends, before relaxing and in one cell of its face, in O, O at 0.3 Å, Ba₃Zn₂O at 1.2 Å, ZnO at 1.5 Å (the cut goes through a plane of O₂, and leaves it partly filled, with O)", "BaZnO₂ is chiral, and the search may have laid it in either hand"], "other_endings": [], "bonding": "shortest distance across 1.90 Å (O–Cu, the film's atom first); contacts within 1.17 times their covalent radii and 0.7 Å of both atoms' shortest: O–Cu 2.9 per nm² at 1.90–2.29 Å, Ba–Te 7.2 per nm² at 3.60–4.04 Å", "structure": {"cell_A": [[0.0, 5.907, 0.0], [-11.815, 0.0, 0.0], [0.0, 0.0, 56.0]], "symbols": "Cu Te Te Te Te Cu Cu Ta Cu Cu Ta Te Te Te Te Cu Cu Te Te Te Te Cu Cu Ta Cu Cu Ta Te Te Te Te Cu Cu Te Te Te Te Cu Cu Ta Cu Cu Ta Te Te Te Te Cu Cu Te Te Te Te Cu Cu Ta Cu Cu Ta Te Te Te Te Cu O O Zn O Ba Ba Zn Ba O Zn O O O O Zn O Ba Ba Zn Ba O Zn O O O O Zn O Ba Ba Zn Ba O Zn O O O O Zn O Ba Ba Zn Ba O Zn O O O O Zn O Ba Ba Zn Ba O Zn O O O O Zn O Ba Ba Zn Ba O Zn O O O O Zn O Ba Ba Zn Ba O Zn O O", "substrate_atoms": 64, "positions_from_the_learned_potential_A": [[-2.96, 2.95, 6.58], [-1.37, 4.52, 7.65], [-4.54, 1.39, 7.66], [-7.37, 4.46, 7.61], [-10.35, 1.45, 7.61], [-11.8, 2.9, 9.17], [-2.96, 5.91, 9.17], [-2.96, 2.95, 9.21], [-5.93, 3.0, 9.17], [-8.87, 5.91, 9.16], [-8.86, 2.95, 9.15], [-4.49, 4.49, 10.72], [-1.43, 1.41, 10.71], [-10.4, 4.48, 10.7], [-7.33, 1.42, 10.7], [-2.95, 2.95, 12.12], [-8.86, 2.95, 12.12], [-1.42, 4.48, 13.55], [-4.48, 1.42, 13.55], [-7.33, 4.48, 13.55], [-10.39, 1.42, 13.55], [0.0, 2.95, 15.08], [-2.95, 0.0, 15.08], [-2.95, 2.95, 15.08], [-5.91, 2.95, 15.08], [-8.86, 0.0, 15.08], [-8.86, 2.95, 15.08], [-4.48, 4.48, 16.61], [-1.42, 1.42, 16.61], [-10.39, 4.48, 16.61], [-7.33, 1.42, 16.61], [-2.95, 2.95, 18.03], [-8.86, 2.95, 18.03], [-1.42, 4.48, 19.45], [-4.48, 1.42, 19.45], [-7.33, 4.48, 19.45], [-10.39, 1.42, 19.45], [0.0, 2.95, 20.98], [-2.95, 0.0, 20.98], [-2.95, 2.95, 20.98], [-5.91, 2.95, 20.98], [-8.86, 0.0, 20.98], [-8.86, 2.95, 20.98], [-4.48, 4.48, 22.51], [-1.42, 1.42, 22.51], [-10.39, 4.48, 22.51], [-7.33, 1.42, 22.51], [-2.95, 2.95, 23.94], [-8.86, 2.95, 23.94], [-1.38, 4.48, 25.41], [-4.42, 1.38, 25.32], [-7.37, 4.49, 25.31], [-10.45, 1.46, 25.4], [-0.01, 2.95, 27.03], [-2.91, 0.02, 26.94], [-2.97, 2.97, 26.88], [-5.88, 2.97, 26.72], [-8.9, 5.89, 26.84], [-8.85, 2.94, 26.88], [-4.55, 4.47, 28.3], [-1.56, 1.53, 28.61], [-10.31, 4.47, 28.5], [-7.2, 1.34, 28.2], [-8.52, 2.97, 29.62], [-8.84, 4.87, 49.42], [-5.02, 1.58, 49.09], [-4.81, 3.17, 48.29], [-11.35, 3.71, 48.33], [-10.77, 0.3, 48.62], [-7.08, 0.33, 48.46], [-1.16, 2.99, 48.07], [-3.14, 0.26, 48.26], [-2.88, 3.57, 48.09], [-9.33, 3.55, 48.25], [-8.99, 1.9, 47.36], [-5.43, 4.52, 47.18], [-0.91, 1.34, 46.99], [-9.32, 4.8, 46.4], [-8.86, 0.61, 45.79], [-3.54, 0.7, 45.7], [-3.24, 3.29, 45.45], [-11.09, 3.22, 45.56], [-5.24, 5.78, 45.59], [-7.31, 3.36, 45.55], [-6.89, 0.76, 45.43], [-1.59, 0.58, 45.36], [-1.24, 4.8, 44.54], [-9.55, 1.51, 44.24], [-4.98, 4.48, 44.04], [-1.55, 1.85, 43.74], [-1.15, 3.55, 42.97], [-7.66, 3.7, 42.91], [-7.31, 0.39, 42.8], [-3.43, 0.3, 42.74], [-9.33, 2.81, 42.75], [-11.35, 0.37, 42.7], [-11.0, 3.67, 42.61], [-5.72, 3.56, 42.52], [-5.35, 1.86, 41.74], [-1.86, 4.44, 41.43], [-9.09, 1.53, 41.21], [-5.67, 4.8, 40.91], [-5.26, 0.6, 40.15], [-11.78, 0.74, 40.09], [-11.43, 3.34, 39.98], [-7.55, 3.25, 39.91], [-1.63, 5.77, 39.92], [-3.65, 3.32, 39.87], [-3.3, 0.72, 39.78], [-9.83, 0.61, 39.69], [-9.47, 4.81, 38.91], [-5.98, 1.48, 38.6], [-1.39, 4.48, 38.39], [-9.78, 1.85, 38.08], [-9.38, 3.55, 37.32], [-4.08, 3.7, 37.26], [-3.73, 0.39, 37.15], [-11.66, 0.3, 37.09], [-5.74, 2.81, 37.1], [-7.77, 0.37, 37.04], [-7.42, 3.67, 36.96], [-2.13, 3.56, 36.87], [-1.77, 1.86, 36.09], [-10.09, 4.44, 35.78], [-5.5, 1.47, 35.65], [-2.06, 4.83, 35.27], [-1.65, 0.6, 34.47], [-8.12, 0.69, 34.42], [-7.84, 3.29, 34.18], [-3.95, 3.14, 34.27], [-9.83, 5.81, 34.32], [-0.07, 3.36, 34.32], [-11.5, 0.8, 34.23], [-6.13, 0.48, 34.16], [-5.76, 4.71, 33.35], [-2.25, 1.37, 32.78], [-9.77, 4.64, 32.72], [-5.83, 1.68, 32.62], [-5.72, 3.36, 31.65], [-0.43, 3.67, 31.67], [-11.76, 0.36, 31.58], [-7.86, 0.22, 31.53], [-2.11, 2.95, 31.46], [-4.1, 0.27, 31.42], [-3.81, 3.64, 31.51], [-10.34, 3.37, 31.45], [-9.76, 1.72, 30.9], [-7.32, 3.79, 30.85]], "relaxed_positions_A": [[-2.96, 2.95, 6.58], [-1.37, 4.52, 7.65], [-4.54, 1.39, 7.66], [-7.37, 4.46, 7.61], [-10.35, 1.45, 7.61], [-11.8, 2.9, 9.17], [-2.96, 5.91, 9.17], [-2.96, 2.95, 9.21], [-5.93, 3.0, 9.17], [-8.87, 5.91, 9.16], [-8.86, 2.95, 9.15], [-4.49, 4.49, 10.72], [-1.43, 1.41, 10.71], [-10.4, 4.48, 10.7], [-7.33, 1.42, 10.7], [-2.95, 2.95, 12.12], [-8.86, 2.95, 12.12], [-1.42, 4.48, 13.55], [-4.48, 1.42, 13.55], [-7.33, 4.48, 13.55], [-10.39, 1.42, 13.55], [0.0, 2.95, 15.08], [-2.95, 0.0, 15.08], [-2.95, 2.95, 15.08], [-5.91, 2.95, 15.08], [-8.86, 0.0, 15.08], [-8.86, 2.95, 15.08], [-4.48, 4.48, 16.61], [-1.42, 1.42, 16.61], [-10.39, 4.48, 16.61], [-7.33, 1.42, 16.61], [-2.95, 2.95, 18.03], [-8.86, 2.95, 18.03], [-1.42, 4.48, 19.45], [-4.48, 1.42, 19.45], [-7.33, 4.48, 19.45], [-10.39, 1.42, 19.45], [0.0, 2.95, 20.98], [-2.95, 0.0, 20.98], [-2.95, 2.95, 20.98], [-5.91, 2.95, 20.98], [-8.86, 0.0, 20.98], [-8.86, 2.95, 20.98], [-4.48, 4.48, 22.51], [-1.42, 1.42, 22.51], [-10.39, 4.48, 22.51], [-7.33, 1.42, 22.51], [-2.95, 2.95, 23.94], [-8.86, 2.95, 23.94], [-1.39, 4.47, 25.41], [-4.43, 1.38, 25.31], [-7.36, 4.49, 25.3], [-10.44, 1.44, 25.37], [-0.0, 2.94, 27.0], [-2.95, -0.0, 26.92], [-2.97, 2.94, 26.88], [-5.88, 2.96, 26.72], [-8.89, 5.89, 26.84], [-8.84, 2.94, 26.87], [-4.54, 4.42, 28.33], [-1.53, 1.48, 28.55], [-10.31, 4.47, 28.48], [-7.2, 1.36, 28.22], [-8.48, 3.03, 29.63], [-8.84, 4.89, 49.45], [-5.02, 1.6, 49.12], [-4.81, 3.19, 48.33], [-11.35, 3.73, 48.37], [-10.77, 0.32, 48.66], [-7.08, 0.34, 48.49], [-1.16, 3.0, 48.11], [-3.13, 0.28, 48.29], [-2.88, 3.59, 48.12], [-9.33, 3.57, 48.28], [-8.99, 1.92, 47.4], [-5.43, 4.54, 47.21], [-0.91, 1.36, 47.02], [-9.32, 4.82, 46.44], [-8.86, 0.63, 45.83], [-3.54, 0.71, 45.74], [-3.24, 3.31, 45.49], [-11.09, 3.24, 45.6], [-5.24, 5.8, 45.63], [-7.3, 3.38, 45.59], [-6.89, 0.77, 45.47], [-1.58, 0.6, 45.39], [-1.24, 4.82, 44.57], [-9.55, 1.52, 44.27], [-4.97, 4.5, 44.07], [-1.55, 1.87, 43.77], [-1.15, 3.57, 43.01], [-7.66, 3.72, 42.95], [-7.31, 0.4, 42.84], [-3.43, 0.31, 42.77], [-9.33, 2.83, 42.78], [-11.35, 0.39, 42.73], [-11.0, 3.69, 42.64], [-5.71, 3.58, 42.55], [-5.35, 1.87, 41.78], [-1.86, 4.46, 41.47], [-9.09, 1.54, 41.25], [-5.67, 4.82, 40.95], [-5.26, 0.61, 40.18], [-11.78, 0.76, 40.12], [-11.43, 3.36, 40.01], [-7.55, 3.27, 39.95], [-1.63, 5.78, 39.96], [-3.65, 3.34, 39.91], [-3.3, 0.74, 39.82], [-9.83, 0.63, 39.73], [-9.46, 4.83, 38.95], [-5.98, 1.5, 38.64], [-1.39, 4.5, 38.42], [-9.78, 1.87, 38.12], [-9.38, 3.57, 37.35], [-4.08, 3.72, 37.3], [-3.73, 0.4, 37.19], [-11.66, 0.31, 37.12], [-5.74, 2.83, 37.13], [-7.76, 0.39, 37.08], [-7.42, 3.69, 36.99], [-2.13, 3.58, 36.9], [-1.76, 1.87, 36.12], [-10.09, 4.46, 35.81], [-5.5, 1.49, 35.68], [-2.06, 4.83, 35.3], [-1.65, 0.62, 34.51], [-8.12, 0.71, 34.45], [-7.83, 3.32, 34.23], [-3.95, 3.16, 34.32], [-9.83, 5.83, 34.36], [-0.07, 3.37, 34.34], [-11.51, 0.8, 34.25], [-6.13, 0.5, 34.18], [-5.76, 4.72, 33.38], [-2.27, 1.41, 32.83], [-9.78, 4.64, 32.77], [-5.83, 1.68, 32.63], [-5.72, 3.39, 31.71], [-0.4, 3.64, 31.7], [-11.79, 0.35, 31.61], [-7.89, 0.25, 31.58], [-2.11, 3.0, 31.54], [-4.1, 0.31, 31.45], [-3.81, 3.68, 31.54], [-10.27, 3.35, 31.49], [-9.82, 1.68, 30.91], [-7.38, 3.79, 30.97]], "largest_force_eV_per_A": 0.069}, "notes_on_the_results": {"warnings": ["Cu₃TaTe₄'s bare levels, and so the dipole, are those of its partly filled plane, and may be far from a real surface's. So may the line-up, where the crystals hardly bond.", "BaZnO₂'s bare levels, and so the dipole, are those of its partly filled plane, and may be far from a real surface's. So may the line-up, where the crystals hardly bond.", "The joined cell has rearranged, moving an atom of O in BaZnO₂ by 1.4 Å, and another search could end elsewhere."]}, "run_times": ["structure search with the learned potential PET-MAD and D3 (148 atoms): 374 s on 16 vCPUs (AMD EPYC).", "r²SCAN+rVV10 potentials and edges of a bulk crystal in our DFT code, 2 runs (8 to 12 atoms): 8 to 10 s each on 16 vCPUs (AMD EPYC, Intel Xeon).", "HSE06 band edges of a bulk crystal in our DFT code, 2 runs (8 to 12 atoms): 13 to 18 s each on 16 vCPUs (AMD EPYC).", "r²SCAN+rVV10 relaxation of a slab in our DFT code, 3 runs (64 to 148 atoms): 46 to 721 s each on 16 vCPUs (AMD EPYC).", "r²SCAN+rVV10 single point of a slab in our DFT code, 3 runs (64 to 148 atoms): 33 to 258 s each on 16 vCPUs (AMD EPYC)."]}